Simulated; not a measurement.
{"reaction": "Ru(C6H6) + SiH4 → RuH(C6H6)(SiH3)", "what": "Oxidative addition in the gas: the metal inserts into the Si–H bond of SiH4.", "abbreviations": {"C6H6": "benzene, C6H6"}, "about": "One reaction of two uncharged molecules in the gas. The first is a precursor for atomic layer or chemical vapour deposition, a fragment of one or the product of its earlier exchanges, and the other a co-reactant, etchant, by-product or radical that it may meet. Such reactions run where doses overlap, and are only analogues of those on a surface. The reaction was listed by rule, so the same pair may react faster in another way, and its molecules may never have been made. Each is taken as a monomer, though some, such as BH3 and many of Al's, dimerise. Formulas show which atoms are joined, and no multiple bonds.", "method": {"program": "PySCF 2.15.1, in Gaussian basis sets with density fitting. Elements beyond Kr have scalar-relativistic core potentials, and lighter ones no relativity.", "search": "The learned potential OrbMol-v2 searched each molecule's shapes, conformers and spins. It sought the path from random guesses with the bonds half made, and by drawing the free molecules together, and followed each saddle down on both sides. Isomers of one complex are taken to interconvert freely.", "structures": "The lowest few forms of each molecule and the lowest path's saddles were relaxed in ωB97X-D3(BJ), in def2-TZVP with def2-SVP on C and H. So were that path's intermediates, and the reactants' complex and the deepest one where the potential binds them by over 34 kJ/mol, in one whole spin. That functional also gave the harmonic vibrations (by finite differences), the dipoles, the Mayer bond orders and the Hirshfeld charges, whose free atoms are spherical, spin-restricted Hartree–Fock ones. A structure that is marked as repeated is ωB97X-V's instead, as are its vibrations.", "energies": "Single points on those structures in def2-TZVPD, with no counterpoise correction. ωB97M-V is the main method, and each molecule has the spin that is lowest in it. Open shells are unrestricted, and so is a singlet saddle, pair's complex or molecule with a partly filled d shell, where ωB97X-D3(BJ) finds that lower. Those states were tested for stability only in that functional, from which the others start. The d⁰ molecules of Cr, Ru and Os were tested too, unless a doubt says otherwise, but are taken as open shells only where all four functionals prefer that by 8 kJ/mol or more, since exact exchange favours it. Other singlet molecules are restricted and untested. r²SCAN has no exact exchange, and usually puts barriers too low. Spin–orbit coupling is left out, but for the levels of free O, OH and halogen atoms, which are from separate first-order PBE0 runs in our DFT code.", "CCSD(T)": "On restricted Hartree–Fock orbitals with a frozen core, in def2-TZVPP, plus MP2's change on going to def2-QZVPP. It isn't extrapolated to a complete basis. Transition metals' outer s and p shells, and the d shells of Ga to Br and In to I, are correlated in these valence bases with no counterpoise correction, which overbinds their saddles and complexes (by up to 26 kJ/mol, or 39%, in a few tests in MP2).", "thermal_terms": "Ideal gases at 1 bar, of rigid rotors with unscaled harmonic vibrations, each in one conformer. The entropy of modes under about 100 cm⁻¹ is damped by Grimme's formula. All the methods share these terms.", "rates": "Transition-state theory from the free reactants over each saddle, with Eckart's tunnelling. That is in series with their meeting, as hard spheres 5 Å across, and with the products' parting, by detailed balance with such a meeting (or for a single product, with its falling apart at kT/h). They're forward rates, in the limit of high pressure, with any complex in a steady state. An error of 10 kJ/mol changes one eightfold at 300 °C. The shared entropies' error can be tenfold too, and isn't in the spread."}, "known_errors": ["Against measurements on small molecules, ωB97M-V missed three of our five marks. Its reaction enthalpies are off by 7 kJ/mol on average (8%) in 27 cases with no transition metal, which passed, and by 20 (24%) in 14 with one, which missed. Its 16 rates of abstraction are off threefold on average, which passed. Its 12 other rates are off twentyfold, and their changes between like cases by 106%, which missed. The worst are its only two of transition metals: Ti(NMe2)4 with NH3 is ten million times too slow, for no known reason, and Fe(CO)4 with H2, which changes spin, 20,000 times too fast. Its 20 activation energies are off by 7 kJ/mol (42%), which missed. In that order CCSD(T), which lacks that Ti case, is off by 6%, 16%, elevenfold, eightfold and 21%. Four more cases have no calculated rate. Nearly all the rates are of silanes and germanes, and none is of Mo, W, Ru, Rh or Ir, nor of an exchange between centres, a silylation, an addition to an oxo or a transfer of O.", "In 47 random cases with a rate, most of them small, a separate search from other random starts gave one over ten times higher in 1 (2%), by 300,000 times, and over ten times lower in 2.", "DFT refines only the potential's lowest saddle for a stage, unless that fails. "], "molecules": {"Ru(C6H6)": {"repeated": "So it was repeated in ωB97X-V, which gave any structure and vibrations here. ", "spin": "triplet", "other_spins_over_it_kJ_mol": {"singlet, as one determinant that mixes spins (⟨S²⟩ is 1.01 in ωB97M-V), so the pure spin's gap can be twice this": {"ωB97M-V": 33.9, "PW6B95-D3(BJ)": 31.0, "PBE0-D3(BJ)": 33.7, "r²SCAN-D4": 37.4}}, "charges_e": ["Ru +0.20"], "dipole_D": 0.64, "symmetry_number": 6}, "SiH4": {"spin": "singlet", "reacting_bonds": ["Si–H 1.48 Å, order 0.96"], "charges_e": ["Si +0.29"], "dipole_D": 0.0, "symmetry_number": 12}, "RuH(C6H6)(SiH3)": {"spin": "singlet", "reacting_bonds": ["Ru–Si 2.34 Å, order 0.93", "Ru–H 1.60 Å, order 0.79"], "charges_e": ["Ru +0.25"], "dipole_D": 4.73, "symmetry_number": 1}}, "the_parted_bond_in_the_product": "Si–H 2.27 Å, order 0.14", "of_which_zero_point_kJ_mol": 9.2, "reaction_entropy_at_298_K_J_mol_K": -134.5, "paths": [{"whole_spin": "singlet", "tries": 160, "path": "The lowest found, which DFT didn't confirm whole, so it has no rate. A lower one may exist.", "stages": [{"repeated": "So it was repeated in ωB97X-V, which gave any structure and vibrations here.", "no_saddle_in_DFT": "The potential has one between the reactants' complex and the product. DFT converged one from it, but its descents didn't reach those minima.", "electronic_energy_of_the_potentials_saddle_over_the_free_reactants_kJ_mol": {"ωB97M-V": 31.6, "PW6B95-D3(BJ)": 25.6, "PBE0-D3(BJ)": 28.8, "r²SCAN-D4": 31.7, "range": "6.1 kJ/mol, 21% of their mean size", "signs": "agree"}}]}, {"whole_spin": "triplet", "tries": 80, "path": "The lowest found. A lower one may exist.", "stages": [{"repeated": "So it was repeated in ωB97X-V, which gave any structure and vibrations here.", "no_saddle_in_DFT": "On the potential the free reactants can fall together into the product with no barrier. ωB97X-V single points at 24 places on that approach, from -7 to -106 kJ/mol over those molecules in their lowest spins (with the zero of the first run), rise by 6 kJ/mol, so there may be a barrier of up to about that, but a search from their top found no saddle of this reaction."}]}], "rates": {"whole_spin": "triplet", "no_saddle": "The methods enter only by the reaction's free energy, so their agreement says nothing of the rate's error.", "°C": [100, 200, 300, 400], "log10_rate_constant_cm3_per_molecule_and_s": {"hard spheres": [-9.4, -9.3, -9.3, -9.2]}, "ωB97M-V_log10_chance_per_collision": [0.0, 0.0, 0.0, 0.0], "ωB97M-V_limited_at_300_°C_by": "the reactants' meeting, so this is only a ceiling, and the need to line up can make the real rate far lower"}, "doubts": ["A single product has to lose its energy in collisions, so at a reactor's low pressure the rate can be far lower, or the product may fall apart in another way.", "Some of these results are doubtful; see the notes after them."], "notes_on_the_results": {"doubts": ["A stage of the triplet path has no saddle in DFT, and its rate takes that stage to be no bottleneck.", "The rate is the triplet path's, which the products in their lowest spins can reach only by a change of spin. That crossing wasn't calculated, and can make it far slower, unless they can first form in that spin at little cost."]}, "run_times": ["search over shapes, conformers and spins, with the learned potential OrbMol-v2, 3 runs (5 to 18 atoms): 13 to 97 s each on 4 vCPUs (AMD EPYC, Intel Xeon).", "ωB97X-D3(BJ) relaxations and vibrations, and single points in four functionals, in PySCF, 2 runs (13 to 18 atoms): 1,203 to 1,695 s each on 8 vCPUs (AMD EPYC).", "ωB97X-D3(BJ) relaxations and vibrations, and single points in four functionals, in PySCF (5 atoms): 24 s on 4 vCPUs (AMD EPYC).", "search for a reaction's path, with the learned potential OrbMol-v2, 3 runs (18 atoms): 464 to 544 s each on 16 vCPUs (AMD EPYC).", "ωB97X-D3(BJ) saddle search and vibrations, and single points in four functionals, in PySCF (18 atoms): 8,038 s on 8 vCPUs (AMD EPYC).", "ωB97X-V saddle search and vibrations, and single points in four functionals, in PySCF (18 atoms): 20,701 s on 32 vCPUs (AMD EPYC).", "ωB97X-D3(BJ) single points along a path, and a saddle search from its top, in PySCF (18 atoms): 2,296 s on 8 vCPUs (Intel Xeon).", "ωB97X-V single points along a path, and a saddle search from its top, in PySCF (18 atoms): 3,066 s on 32 vCPUs (AMD EPYC).", "ωB97X-V relaxations and vibrations, and single points in four functionals, in PySCF (13 atoms): 893 s on 16 vCPUs (AMD EPYC).", "CCSD(T) in a triple-zeta basis, and MP2 in that and a quadruple-zeta one, in PySCF, 2 runs (13 to 18 atoms): 2,868 to 8,299 s each on 32 vCPUs (AMD EPYC, Intel Xeon).", "CCSD(T) in a triple-zeta basis, and MP2 in that and a quadruple-zeta one, in PySCF (5 atoms): 38 s on 4 vCPUs (AMD EPYC).", "ωB97X-D3(BJ) relaxations and vibrations, and single points in four functionals, in PySCF, 2 runs (18 atoms): 743 to 1,157 s each on 16 vCPUs (AMD EPYC, Intel Xeon)."]}